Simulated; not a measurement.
{"material": "Fm-3m BaF₂(111) on R-3m SnSb₂Te₄(0001)", "family": "junctions of semiconductors and insulators", "design": {"substrate": "SnSb2Te4", "film": "BaF2", "fit": 1}, "method": "One abrupt interface between two stoichiometric slabs in vacuum, at 0 K, with the film strained to the substrate. Indices are on the axes of each space group's standard setting. Each crystal was relaxed beforehand in r²SCAN+rVV10 in VASP. The learned potential PET-MAD ranked its faces and endings, and with D3 chose the arrangement, and but for magnetic metals and some other magnets set the film's thinning and inner displacements and each slab's far face, which DFT holds as they are. r²SCAN+rVV10 in our DFT code (PAW, 480 eV, dipole correction) relaxed up to 6 Å on each side of the interface, and the same atoms of each slab alone, for up to three pairs of endings. The values are those of the pair with the highest work of separation less the cost of its two cuts, which is the potential's less what the bare slabs gain in DFT. Band edges are those of the unstrained bulk crystals in HSE06, plus any spin–orbit shift from r²SCAN in VASP, lined up by the atoms' potentials in each slab's middle, and followed to the interface along any field there.", "check_against_measurements": {"summary": "The valence offsets were compared with published measurements on 103 pairs, whatever face was measured, and the conduction offsets on 40, many of them derived from measured gaps. They were 0.91 and 0.93 eV off (root mean square). Half of the valence offsets were within 0.38 eV, but 19 missed by over 1 eV, and the worst by 3.9 eV. Sorted afterwards, those with a face that is said to be made neutral by a partly filled plane, or with a warning of a field, did no better than predicting no change, and those with a gap of over 6 eV were about 1.2 eV off. The work and the dipole are unchecked. About a fifth of the library was added after this comparison: most of its magnets, ordered alloys and semimetals, every crystal of over 24 atoms, and those with Pr, Nd or a noble gas.", "properties": {"valence offset": {"bar": "missed, with a mean error in a change of 0.92 eV, against a bar of 0.35 and 1.76 for predicting no change", "least_change_taken_as_resolved": "0.95 eV"}, "conduction offset": {"bar": "missed, with a mean error in a change of 0.70 eV, against a bar of 0.35 and 1.42 for predicting no change", "least_change_taken_as_resolved": "0.95 eV"}}}, "known_limit": "Our DFT code often warns that a k-mesh, which is shifted off Γ, lacks the crystal's symmetry. For 107 bulk crystals with that warning, the HSE06 gaps were within 0.1 eV of VASP's. Its effect on the slabs is untested.", "warnings": ["Spin–orbit coupling may close or invert SnSb₂Te₄'s gap, which these edges don't allow for, so they may be out by a few tenths of an eV.", "Nothing tests how far the two crystals would react in time, or whether this interface could be grown. Other faces, endings or oxygen contents can give very different values."], "substrate": {"formula": "SnSb2Te4", "space_group": "R-3m", "lattice_lengths_A": [4.333, 4.333, 42.31], "face": "(0001)", "cells_in_the_ending": 1, "outer_planes_before_relaxing": "Te, Sb at 1.7 Å", "on_the_relaxed_bare_face": "each element's outermost atom lies at a depth of 0.0 Å for Te, 1.7 Å for Sb and 5.5 Å for Sn", "hse06_gap_eV": 0.22, "r2scan_rvv10_gap_without_spin_orbit_coupling_eV": 0.43, "spin_orbit_coupling_included": true, "bare_ionisation_energy_eV": 4.79, "bare_electron_affinity_eV": 4.58}, "film": {"formula": "BaF2", "space_group": "Fm-3m", "lattice_lengths_A": [6.155, 6.155, 6.155], "face": "(111)", "cells_in_the_ending": 1, "outer_planes_before_relaxing": "F, Ba at 0.9 Å, F at 1.8 Å", "on_the_relaxed_bare_face": "each element's outermost atom lies at a depth of 0.0 Å for F and 0.8 Å for Ba", "note": "The lattice lengths are the unstrained crystal's, and the bare levels the strained film's.", "hse06_gap_eV": 8.84, "r2scan_rvv10_gap_without_spin_orbit_coupling_eV": 7.31, "spin_orbit_coupling_included": true, "bare_ionisation_energy_eV": 9.02, "bare_electron_affinity_eV": 0.19}, "fit": "1 cell of BaF₂(111) on 1 of SnSb₂Te₄(0001), with [1-10] along [1-210], in 16.3 Å² and 32 atoms; the film is strained by −0.4% and −0.4% in the plane and +0.5% along its normal", "values": {"valence_offset_eV": -4.22, "conduction_offset_eV": 4.39, "work_of_separation_J_per_m2": 0.3, "shortest_distance_across_A": 3.49, "interface_dipole_eV": 0.0, "alignment": "straddling (type I), with the lower conduction edge in SnSb₂Te₄ and the higher valence edge in SnSb₂Te₄"}, "standard_errors": {}, "definitions": {"valence_offset_eV": "The film's valence edge less the substrate's.", "conduction_offset_eV": "The film's conduction edge less the substrate's.", "work_of_separation_J_per_m2": "The energy to part the interface into two relaxed slabs, with the film still strained.", "shortest_distance_across_A": "The shortest distance between an atom of the substrate and one of the film.", "interface_dipole_eV": "How far joining raises the film's levels against the substrate's, from where a common vacuum level puts them."}, "search": ["the learned potential PET-MAD, with D3's dispersion, relaxed 32 placings, and has a work of separation of 0.27 J/m² for this one", "SnSb₂Te₄ ends, before relaxing and in one cell of its face, in Te, Sb at 1.7 Å", "BaF₂ ends, before relaxing and in one cell of its face, in F, Ba at 0.9 Å, F at 1.8 Å"], "other_endings": [], "bonding": "shortest distance across 3.49 Å (F–Te, the film's atom first); contacts within 1.17 times their covalent radii and 0.7 Å of both atoms' shortest: none", "structure": {"cell_A": [[4.333, 0.0, 0.0], [-2.166, 3.752, 0.0], [0.0, 0.0, 60.48]], "symbols": "Te Sb Te Sn Te Sb Te Te Sb Te Sn Te Sb Te F Ba F F Ba F F Ba F F Ba F F Ba F F Ba F", "substrate_atoms": 14, "positions_from_the_learned_potential_A": [[2.17, 1.25, 6.64], [0.0, 0.01, 8.3], [-0.0, 2.5, 10.29], [2.17, 1.25, 12.16], [0.0, 0.0, 14.04], [-0.0, 2.5, 16.02], [2.17, 1.25, 17.67], [0.0, 0.0, 20.75], [0.0, 2.5, 22.41], [2.17, 1.25, 24.38], [0.0, 0.0, 26.26], [0.0, 2.49, 28.13], [2.16, 1.25, 30.11], [2.16, 3.75, 31.76], [2.19, 1.15, 53.84], [0.03, 2.4, 53.0], [2.19, 3.65, 52.08], [0.03, 2.41, 50.35], [2.19, 3.66, 49.43], [2.19, 1.15, 48.52], [2.19, 3.66, 46.75], [2.19, 1.15, 45.85], [0.03, 2.41, 44.95], [2.19, 1.15, 43.18], [0.03, 2.41, 42.28], [2.19, 3.66, 41.38], [0.03, 2.41, 39.61], [2.19, 3.65, 38.71], [2.19, 1.16, 37.79], [2.19, 3.66, 36.05], [2.18, 1.16, 35.14], [0.02, 2.41, 34.3]], "relaxed_positions_A": [[2.17, 1.25, 6.64], [0.0, 0.01, 8.3], [-0.0, 2.5, 10.29], [2.17, 1.25, 12.16], [0.0, 0.0, 14.04], [0.0, 2.5, 16.02], [2.17, 1.25, 17.67], [0.0, 0.0, 20.75], [0.0, 2.5, 22.41], [2.17, 1.25, 24.38], [0.0, 0.0, 26.26], [0.01, 2.49, 28.16], [2.13, 1.27, 30.13], [2.18, 3.74, 31.79], [2.19, 1.16, 53.82], [0.03, 2.4, 52.98], [2.19, 3.66, 52.07], [0.03, 2.41, 50.34], [2.19, 3.66, 49.42], [2.19, 1.16, 48.51], [2.19, 3.66, 46.73], [2.19, 1.16, 45.84], [0.03, 2.41, 44.94], [2.19, 1.16, 43.16], [0.03, 2.41, 42.26], [2.19, 3.66, 41.37], [0.03, 2.41, 39.59], [2.19, 3.66, 38.69], [2.19, 1.16, 37.77], [2.2, 3.66, 36.04], [2.2, 1.16, 35.12], [0.03, 2.41, 34.31]], "largest_force_eV_per_A": 0.048}, "run_times": ["structure search with the learned potential PET-MAD and D3 (32 atoms): 62 s on 16 vCPUs (Intel Xeon).", "r²SCAN+rVV10 potentials and edges of a bulk crystal in our DFT code, 2 runs (3 to 7 atoms): 6 to 10 s each on 16 vCPUs (AMD EPYC).", "HSE06 band edges of a bulk crystal in our DFT code, 2 runs (3 to 7 atoms): 6 to 11 s each on 16 vCPUs (AMD EPYC).", "r²SCAN+rVV10 relaxation of a slab in our DFT code, 3 runs (14 to 32 atoms): 12 to 43 s each on 16 vCPUs (AMD EPYC).", "r²SCAN+rVV10 single point of a slab in our DFT code, 3 runs (14 to 32 atoms): 9 to 47 s each on 16 vCPUs (AMD EPYC)."]}